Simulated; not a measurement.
{"series": "Adsorption of water and the alcohols, ROH, on bare anatase TiO₂(001)", "what_changes": "the group R", "about": "These values are gathered from the members' own records, and the series may have further members that aren't given here. A pair of members is compared in the methods that have both. The methods disagree on it if two put it in opposite orders, each by more than any stated margin, and it's otherwise too close to tell if one is within that margin. Signs are counted likewise. A percentage is null where the mean size is within the margin. Agreement between methods doesn't show that they're right.", "quantities": [{"quantity": "adsorption energy, in eV", "methods_and_checks": ["Plane-wave PAW DFT, with one adsorbate in a periodic slab's cell. A learned potential proposed the poses, r²SCAN+rVV10 relaxed the best, and the other functionals took its lowest structure, which they relaxed again on metals and left as it was elsewhere, so another form may be lower in them. Each value is for the lowest structure found in which the adsorbate stays whole, counted from the clean slab and the free adsorbate, and is negative for binding. A member that reacted in every start, or in effect in its lowest structure, is missing. Reactions weren't searched for and no barrier was calculated, so a member with no remark on a lower product may be only metastable too. Members can also differ in their cell, as each one's coverage shows, and unlike surfaces in their slab's thickness and in how fully they're ended."], "members": [{"member": "H2O", "note": "0.8 per nm²; O bonded to the surface's Ti at 2.17 Å, hydrogen-bonded, with 1 Ti–O bond of the slab opened; counted from a metastable form of the clean slab; the search also met a lower product of a reaction, at -2.11 eV in r²SCAN+rVV10", "r²SCAN+rVV10": -0.85, "rev-vdW-DF2": -0.73, "RPBE-D3": -0.71, "HSE06-D3": -0.89, "ωB97M-V": -0.81}, {"member": "MeOH", "note": "0.8 per nm²; O bonded to the surface's Ti at 2.14 Å; counted from a metastable form of the clean slab; the search also met a lower product of a reaction, at -2.34 eV in r²SCAN+rVV10", "r²SCAN+rVV10": -1.11, "rev-vdW-DF2": -0.95, "RPBE-D3": -0.82, "HSE06-D3": -1.05, "ωB97M-V": -1.09}, {"member": "EtOH", "note": "0.8 per nm²; O bonded to the surface's Ti at 2.10 Å, with 1 Ti–O bond of the slab opened; counted from a metastable form of the clean slab; the search also met a lower product of a reaction, at -2.40 eV in r²SCAN+rVV10", "r²SCAN+rVV10": -1.19, "rev-vdW-DF2": -1.02, "RPBE-D3": -1.04, "HSE06-D3": -1.29, "ωB97M-V": -1.26}], "agreement": {"margin": 0.05, "all methods": {"on_each_member's_sign": {"agree": 3, "disagree": 0}, "on_each_pair's_order": {"agree": 3, "disagree": 0}}, "rev-vdW-DF2 against r²SCAN+rVV10": {"on_each_member's_sign": {"agree": 3, "disagree": 0}, "on_each_pair's_order": {"agree": 3, "disagree": 0}, "mean_difference": 0.15, "mean_absolute_difference_as_percent_of_the_mean_size": 14.3, "mean_absolute_difference_in_changes_between_members_as_percent_of_their_mean_size": 14.7}, "RPBE-D3 against r²SCAN+rVV10": {"on_each_member's_sign": {"agree": 3, "disagree": 0}, "on_each_pair's_order": {"agree": 3, "disagree": 0}, "mean_difference": 0.193, "mean_absolute_difference_as_percent_of_the_mean_size": 18.4, "mean_absolute_difference_in_changes_between_members_as_percent_of_their_mean_size": 44.1}, "HSE06-D3 against r²SCAN+rVV10": {"on_each_member's_sign": {"agree": 3, "disagree": 0}, "on_each_pair's_order": {"agree": 3, "disagree": 0}, "mean_difference": -0.0267, "mean_absolute_difference_as_percent_of_the_mean_size": 6.3, "mean_absolute_difference_in_changes_between_members_as_percent_of_their_mean_size": 47.1}, "ωB97M-V against r²SCAN+rVV10": {"on_each_member's_sign": {"agree": 3, "disagree": 0}, "on_each_pair's_order": {"agree": 3, "disagree": 0}, "mean_difference": -0.00333, "mean_absolute_difference_as_percent_of_the_mean_size": 4.1, "mean_absolute_difference_in_changes_between_members_as_percent_of_their_mean_size": 32.4}}}]}